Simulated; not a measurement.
{"formula": "Mn4GaGe3", "space_group": "R3", "property": "plasma frequency and Fermi velocity", "method": {"name": "r²SCAN", "program": "The DFT code and BoltzTraP2 26.3.1", "known_error": "In our tests on 28 metals, its plasma frequencies missed the measured ones by 13% in the median and were mostly too high, most of all in the magnets Fe and FeSn, at 1.7 and 2.6 times the measured."}, "notes": ["BoltzTraP2 interpolated the bands from 1198 irreducible k-points. The sums over the Fermi surface are at 300 K, without spin–orbit coupling, averaged over magnetic domains. The plasma frequency is Drude's, unscreened. All electrons are taken to have one mean free path λ, which isn't calculated. Correlations that make electrons heavier are left out.", "These are the figures of the magnetic order that is given, and can change much with that order.", "The remaining notes are on the crystal's structure and ground state.", "r²SCAN can give a metal moments that are too large, or that the real one lacks, and can choose the wrong order.", "r²SCAN's large moments on Mn made several metals' volumes over 5% too large in our tests."], "caution": "The crystal's structure or ground state is in some doubt; see the notes after the results.", "values": {"plasma_frequency_eV": 2.03, "rms_fermi_velocity_1e5_m_per_s": 2.04, "resistivity_times_mean_free_path_1e-16_ohm_m2": 26.1, "lowest_plasma_frequency_eV": 1.95, "highest_plasma_frequency_eV": 2.07, "resistivity_times_mean_free_path_along_best_axis_1e-16_ohm_m2": 25.6, "resistivity_times_mean_free_path_along_worst_axis_1e-16_ohm_m2": 27.2}, "structure": {"cell": {"a": 6.872, "c": 8.487}, "sites": [["Mn", "3a", 0, 0, 0], ["Mn", "9b", 0.0182, 0.2605, 0.4737], ["Ga", "3a", 0, 0, 0.6994], ["Ge", "9b", 0.0978, 0.7081, 0.9062]], "relaxed_in": "r²SCAN", "starting_structure": "a guess, made by putting other elements into another crystal's structure, and relaxing or resizing it with learned potentials"}, "ground_state": {"method": "r²SCAN", "program": "dft", "energy_above_hull_meV_per_atom": 90, "magnetic_order": "antiferromagnetic"}, "notes_on_the_results": {"notes": ["The plasma frequency is 2.07 eV in the ab plane and 1.95 along c, with a root mean square of 2.03. On their own k-mesh, these sums have 0.55 states per eV and atom at the Fermi level.", "The resistivity times λ is 25.6 × 10⁻¹⁶ Ω m² in the ab plane and 27.2 along c, with a harmonic mean of 26.1.", "The remaining notes are on the crystal's structure and ground state.", "In its magnetic order, a distortion strains the crystal by up to 1.5% and shifts atoms by up to 0.05 Å, which is averaged out in the structure that is given."]}, "run_times": {"this_property": ["r²SCAN single point with band energies, 7 runs (16 atoms, 432 k-points, spin-polarised): from 98 s (bands at 162 k-points) to 2.8 min (bands at 399 k-points) on 16 vCPUs (AMD EPYC), summing to 17 min.", "BoltzTraP2, band interpolation and Boltzmann transport, 3 runs (16 atoms, 12 bands): from 3 s (162 irreducible k-points) to 8 s (1,198 irreducible k-points) on 4 vCPUs (AMD EPYC), summing to 15 s.", "Together these used 4.6 vCPU-hours."]}}